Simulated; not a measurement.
{"series": "Adsorption of the halogens on Si(100)-(2×1), with one OH and one H on each dimer, and every OH on the same side of the row", "what_changes": "the halogen", "about": "These values are gathered from the members' own records, and the series may have further members that aren't given here. A pair of members is compared in the methods that have both. The methods disagree on it if two put it in opposite orders, each by more than any stated margin, and it's otherwise too close to tell if one is within that margin. Signs are counted likewise. A percentage is null where the mean size is within the margin. Agreement between methods doesn't show that they're right.", "quantities": [{"quantity": "adsorption energy, in eV", "methods_and_checks": ["Plane-wave PAW DFT, with one adsorbate in a periodic slab's cell. A learned potential proposed the poses, r²SCAN+rVV10 relaxed the best, and the other functionals took its lowest structure, which they relaxed again on metals and left as it was elsewhere, so another form may be lower in them. Each value is for the lowest structure found in which the adsorbate stays whole, counted from the clean slab and the free adsorbate, and is negative for binding. A member that reacted in every start, or in effect in its lowest structure, is missing. Reactions weren't searched for and no barrier was calculated, so a member with no remark on a lower product may be only metastable too. Members can also differ in their cell, as each one's coverage shows, and unlike surfaces in their slab's thickness and in how fully they're ended."], "members": [{"member": "Cl2", "note": "0.8 per nm²; hydrogen-bonded; counted from a metastable form of the clean slab; the search also met a lower product of a reaction, at -3.82 eV in r²SCAN+rVV10; its class is unchecked against measurements", "r²SCAN+rVV10": -0.39, "rev-vdW-DF2": -0.39, "RPBE-D3": -0.33, "HSE06-D3": -0.35, "ωB97M-V": -0.3}, {"member": "Br2", "note": "0.8 per nm²; Br partly bonded to the surface's O at 2.54 Å, hydrogen-bonded; counted from a metastable form of the clean slab; the search also met a lower product of a reaction, at -2.89 eV in r²SCAN+rVV10; its class is unchecked against measurements", "r²SCAN+rVV10": -0.5, "rev-vdW-DF2": -0.49, "RPBE-D3": -0.44, "HSE06-D3": -0.48, "ωB97M-V": -0.39}], "agreement": {"margin": 0.05, "all methods": {"on_each_member's_sign": {"agree": 2, "disagree": 0}, "on_each_pair's_order": {"agree": 1, "disagree": 0}}, "rev-vdW-DF2 against r²SCAN+rVV10": {"on_each_member's_sign": {"agree": 2, "disagree": 0}, "on_each_pair's_order": {"agree": 1, "disagree": 0}, "mean_difference": 0.005, "mean_absolute_difference_as_percent_of_the_mean_size": 1.1, "mean_absolute_difference_in_changes_between_members_as_percent_of_their_mean_size": 9.1}, "RPBE-D3 against r²SCAN+rVV10": {"on_each_member's_sign": {"agree": 2, "disagree": 0}, "on_each_pair's_order": {"agree": 1, "disagree": 0}, "mean_difference": 0.06, "mean_absolute_difference_as_percent_of_the_mean_size": 13.5, "mean_absolute_difference_in_changes_between_members_as_percent_of_their_mean_size": 0.0}, "HSE06-D3 against r²SCAN+rVV10": {"on_each_member's_sign": {"agree": 2, "disagree": 0}, "on_each_pair's_order": {"agree": 1, "disagree": 0}, "mean_difference": 0.03, "mean_absolute_difference_as_percent_of_the_mean_size": 6.7, "mean_absolute_difference_in_changes_between_members_as_percent_of_their_mean_size": 18.2}, "ωB97M-V against r²SCAN+rVV10": {"on_each_member's_sign": {"agree": 2, "disagree": 0}, "on_each_pair's_order": {"agree": 1, "disagree": 0}, "mean_difference": 0.1, "mean_absolute_difference_as_percent_of_the_mean_size": 22.5, "mean_absolute_difference_in_changes_between_members_as_percent_of_their_mean_size": 18.2}}}]}